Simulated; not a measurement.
{"series": "Selective deposition: Mo(CO)₆ [hexacarbonylmolybdenum] on a layer of tBuCOOH [pivalic acid] on each surface", "what_changes": "the surface", "about": "These values are gathered from the members' own records, and the series may have further members that aren't given here. A pair of members is compared in the methods that have both. The methods disagree on it if two put it in opposite orders, each by more than any stated margin, and it's otherwise too close to tell if one is within that margin. Signs are counted likewise. A percentage is null where the mean size is within the margin. Agreement between methods doesn't show that they're right.", "quantities": [{"quantity": "the whole precursor's adsorption energy on the full layer, in eV", "methods_and_checks": ["Plane-wave PAW DFT on slabs in the DFT code. Learned potentials proposed the structures, r²SCAN+rVV10 converged them, and any other method is a single point on those. Energies have no zero-point terms. Each member has the fastest of its searched reactions, by transition-state theory at 250 °C and 10 Pa, so the sort can change along the series. A product can fall back until its by-product leaves, or until a further step uses it up, which is assumed to take a second. An H atom that splits off an arriving molecule on a metal is assumed not to return. The layer is one packing in a small periodic cell, on an ideal slab, and a missing molecule repeats in every cell. A real layer has a range of gaps, and boundaries and dirt, and can spread aside to make room. A co-reactant can also change it, as by hydrolysing a silane's remaining ligands. So these numbers don't say whether a real film grows. No barrier in a layer has been checked against a measurement. Forty cases on layers were searched again, from another seed and with twice the effort. In r²SCAN+rVV10, 76 bound states moved by 0.06 eV on average (5% of the binding), and three were lower by 0.2 to 0.9 eV. 126 reactions' tops moved by 0.15 eV (13% of their mean distance from the gas's level): 12 were lower by 0.2 to 1.3 eV, and 14 higher by 0.2 to 1.0. So the fastest rate at 250 °C moved over a hundredfold on 17 of 75 faces. Both searches share their potentials and their rules for sites, and can miss the same path. These are calculated steps on ideal slabs, and no forecast of whether or where a film grows, even where the methods agree. A rule that we built on such steps called 22 of 50 published cases of selective deposition rightly (44%), where always saying “no selectivity” gets 25."], "members": [{"member": "amorphous Al₂O₃ with 7.2 OH per nm²", "r²SCAN+rVV10": -0.37, "rev-vdW-DF2": -0.3, "optB88-vdW": -0.5, "HSE06-D3(BJ)": -0.4, "ωB97M-V": -0.41}, {"member": "amorphous SiO₂ with 4.1 OH per nm²", "r²SCAN+rVV10": -0.55, "rev-vdW-DF2": -0.48, "optB88-vdW": -0.74, "HSE06-D3(BJ)": -0.57, "ωB97M-V": -0.6}, {"member": "amorphous Si₃N₄ with 4.3 NH₂ and 4.3 NH per nm²", "r²SCAN+rVV10": -0.37, "rev-vdW-DF2": -0.31, "optB88-vdW": -0.5, "HSE06-D3(BJ)": -0.39, "ωB97M-V": -0.42}, {"member": "bare Mo(110)", "r²SCAN+rVV10": -0.45, "rev-vdW-DF2": -0.31, "optB88-vdW": -0.54}, {"member": "bare TiN(100)", "r²SCAN+rVV10": -0.42, "rev-vdW-DF2": -0.33, "optB88-vdW": -0.53}], "agreement": {"margin": 0.1, "all methods": {"on_each_member's_sign": {"agree": 5, "disagree": 0}, "on_each_pair's_order": {"agree": 3, "disagree": 0, "too_close_to_tell": 7}}, "rev-vdW-DF2 against r²SCAN+rVV10": {"on_each_member's_sign": {"agree": 5, "disagree": 0}, "on_each_pair's_order": {"agree": 3, "disagree": 0, "too_close_to_tell": 7}, "mean_difference": 0.086, "mean_absolute_difference_as_percent_of_the_mean_size": 19.9, "mean_absolute_difference_in_changes_between_members_as_percent_of_their_mean_size": null}, "optB88-vdW against r²SCAN+rVV10": {"on_each_member's_sign": {"agree": 5, "disagree": 0}, "on_each_pair's_order": {"agree": 3, "disagree": 0, "too_close_to_tell": 7}, "mean_difference": -0.13, "mean_absolute_difference_as_percent_of_the_mean_size": 30.1, "mean_absolute_difference_in_changes_between_members_as_percent_of_their_mean_size": null}, "HSE06-D3(BJ) against r²SCAN+rVV10": {"on_each_member's_sign": {"agree": 3, "disagree": 0}, "on_each_pair's_order": {"agree": 2, "disagree": 0, "too_close_to_tell": 1}, "mean_difference": -0.0233, "mean_absolute_difference_as_percent_of_the_mean_size": 5.4, "mean_absolute_difference_in_changes_between_members_as_percent_of_their_mean_size": 5.6}, "ωB97M-V against r²SCAN+rVV10": {"on_each_member's_sign": {"agree": 3, "disagree": 0}, "on_each_pair's_order": {"agree": 2, "disagree": 0, "too_close_to_tell": 1}, "mean_difference": -0.0467, "mean_absolute_difference_as_percent_of_the_mean_size": 10.9, "mean_absolute_difference_in_changes_between_members_as_percent_of_their_mean_size": 5.6}}}, {"quantity": "the energy of the fastest reaction's top on the full layer, from the reactants, in eV", "methods_and_checks": ["Plane-wave PAW DFT on slabs in the DFT code. Learned potentials proposed the structures, r²SCAN+rVV10 converged them, and any other method is a single point on those. Energies have no zero-point terms. Each member has the fastest of its searched reactions, by transition-state theory at 250 °C and 10 Pa, so the sort can change along the series. A product can fall back until its by-product leaves, or until a further step uses it up, which is assumed to take a second. An H atom that splits off an arriving molecule on a metal is assumed not to return. The layer is one packing in a small periodic cell, on an ideal slab, and a missing molecule repeats in every cell. A real layer has a range of gaps, and boundaries and dirt, and can spread aside to make room. A co-reactant can also change it, as by hydrolysing a silane's remaining ligands. So these numbers don't say whether a real film grows. No barrier in a layer has been checked against a measurement. Forty cases on layers were searched again, from another seed and with twice the effort. In r²SCAN+rVV10, 76 bound states moved by 0.06 eV on average (5% of the binding), and three were lower by 0.2 to 0.9 eV. 126 reactions' tops moved by 0.15 eV (13% of their mean distance from the gas's level): 12 were lower by 0.2 to 1.3 eV, and 14 higher by 0.2 to 1.0. So the fastest rate at 250 °C moved over a hundredfold on 17 of 75 faces. Both searches share their potentials and their rules for sites, and can miss the same path. These are calculated steps on ideal slabs, and no forecast of whether or where a film grows, even where the methods agree. A rule that we built on such steps called 22 of 50 published cases of selective deposition rightly (44%), where always saying “no selectivity” gets 25."], "members": [{"member": "amorphous Al₂O₃ with 7.2 OH per nm²", "note": "[C₅H₉O₂]* + Mo(CO)₆ → [C₅H₉O₂]Mo(CO)₅* + CO, where the inhibitor's group is in square brackets. Somewhere on its path other bonds changed too, or an inhibitor was pushed up.", "r²SCAN+rVV10": 1.41, "rev-vdW-DF2": 1.55, "optB88-vdW": 1.23, "HSE06-D3(BJ)": 1.41, "ωB97M-V": 1.19}, {"member": "amorphous SiO₂ with 4.1 OH per nm²", "note": "[C₅H₉O₂]* + Mo(CO)₆ → [C₅H₉O₂]Mo(CO)₅* + CO, where the inhibitor's group is in square brackets.", "r²SCAN+rVV10": 0.92, "rev-vdW-DF2": 1.0, "optB88-vdW": 0.61, "HSE06-D3(BJ)": 0.9, "ωB97M-V": 0.81}, {"member": "amorphous Si₃N₄ with 4.3 NH₂ and 4.3 NH per nm²", "note": "[C₅H₉O₂]* + Mo(CO)₆ → [C₅H₉O₂]Mo(CO)₅* + CO, where the inhibitor's group is in square brackets. Its top is a constrained structure, and no saddle.", "r²SCAN+rVV10": 1.35, "rev-vdW-DF2": 1.59, "optB88-vdW": 1.25, "HSE06-D3(BJ)": 1.44, "ωB97M-V": 1.14}, {"member": "bare Mo(110)", "note": "[O]* + Mo(CO)₆ → [O]Mo(CO)₅* + CO, where the inhibitor's group is in square brackets. It rises to its products."}, {"member": "bare TiN(100)", "note": "[C₅H₉O₂]* + Mo(CO)₆ → [C₅H₉O₂]Mo(CO)₅* + CO, where the inhibitor's group is in square brackets. Its top is a constrained structure, and no saddle.", "r²SCAN+rVV10": 5.02, "rev-vdW-DF2": 5.47, "optB88-vdW": 5.16}], "agreement": {"margin": 0.1, "all methods": {"on_each_member's_sign": {"agree": 4, "disagree": 0}, "on_each_pair's_order": {"agree": 5, "disagree": 0, "too_close_to_tell": 1}}, "rev-vdW-DF2 against r²SCAN+rVV10": {"on_each_member's_sign": {"agree": 4, "disagree": 0}, "on_each_pair's_order": {"agree": 5, "disagree": 0, "too_close_to_tell": 1}, "mean_difference": 0.228, "mean_absolute_difference_as_percent_of_the_mean_size": 10.5, "mean_absolute_difference_in_changes_between_members_as_percent_of_their_mean_size": 9.8}, "optB88-vdW against r²SCAN+rVV10": {"on_each_member's_sign": {"agree": 4, "disagree": 0}, "on_each_pair's_order": {"agree": 5, "disagree": 0, "too_close_to_tell": 1}, "mean_difference": -0.112, "mean_absolute_difference_as_percent_of_the_mean_size": 8.4, "mean_absolute_difference_in_changes_between_members_as_percent_of_their_mean_size": 11.6}, "HSE06-D3(BJ) against r²SCAN+rVV10": {"on_each_member's_sign": {"agree": 3, "disagree": 0}, "on_each_pair's_order": {"agree": 2, "disagree": 0, "too_close_to_tell": 1}, "mean_difference": 0.0233, "mean_absolute_difference_as_percent_of_the_mean_size": 3.0, "mean_absolute_difference_in_changes_between_members_as_percent_of_their_mean_size": 22.4}, "ωB97M-V against r²SCAN+rVV10": {"on_each_member's_sign": {"agree": 3, "disagree": 0}, "on_each_pair's_order": {"agree": 2, "disagree": 0, "too_close_to_tell": 1}, "mean_difference": -0.18, "mean_absolute_difference_as_percent_of_the_mean_size": 14.7, "mean_absolute_difference_in_changes_between_members_as_percent_of_their_mean_size": 22.4}}}, {"quantity": "the whole precursor's adsorption energy on the layer with one molecule missing, in eV", "methods_and_checks": ["Plane-wave PAW DFT on slabs in the DFT code. Learned potentials proposed the structures, r²SCAN+rVV10 converged them, and any other method is a single point on those. Energies have no zero-point terms. Each member has the fastest of its searched reactions, by transition-state theory at 250 °C and 10 Pa, so the sort can change along the series. A product can fall back until its by-product leaves, or until a further step uses it up, which is assumed to take a second. An H atom that splits off an arriving molecule on a metal is assumed not to return. The layer is one packing in a small periodic cell, on an ideal slab, and a missing molecule repeats in every cell. A real layer has a range of gaps, and boundaries and dirt, and can spread aside to make room. A co-reactant can also change it, as by hydrolysing a silane's remaining ligands. So these numbers don't say whether a real film grows. No barrier in a layer has been checked against a measurement. Forty cases on layers were searched again, from another seed and with twice the effort. In r²SCAN+rVV10, 76 bound states moved by 0.06 eV on average (5% of the binding), and three were lower by 0.2 to 0.9 eV. 126 reactions' tops moved by 0.15 eV (13% of their mean distance from the gas's level): 12 were lower by 0.2 to 1.3 eV, and 14 higher by 0.2 to 1.0. So the fastest rate at 250 °C moved over a hundredfold on 17 of 75 faces. Both searches share their potentials and their rules for sites, and can miss the same path. These are calculated steps on ideal slabs, and no forecast of whether or where a film grows, even where the methods agree. A rule that we built on such steps called 22 of 50 published cases of selective deposition rightly (44%), where always saying “no selectivity” gets 25."], "members": [{"member": "amorphous Al₂O₃ with 7.2 OH per nm²", "r²SCAN+rVV10": -0.52, "rev-vdW-DF2": -0.44, "optB88-vdW": -0.7, "HSE06-D3(BJ)": -0.59, "ωB97M-V": -0.56}, {"member": "amorphous SiO₂ with 4.1 OH per nm²", "r²SCAN+rVV10": -0.66, "rev-vdW-DF2": -0.58, "optB88-vdW": -0.92, "HSE06-D3(BJ)": -0.74, "ωB97M-V": -0.72}, {"member": "amorphous Si₃N₄ with 4.3 NH₂ and 4.3 NH per nm²", "r²SCAN+rVV10": -0.58, "rev-vdW-DF2": -0.51, "optB88-vdW": -0.81, "HSE06-D3(BJ)": -0.66, "ωB97M-V": -0.66}, {"member": "bare Mo(110)", "r²SCAN+rVV10": -0.84, "rev-vdW-DF2": -0.7, "optB88-vdW": -0.94}, {"member": "bare TiN(100)", "r²SCAN+rVV10": -0.42, "rev-vdW-DF2": -0.3, "optB88-vdW": -0.55}], "agreement": {"margin": 0.1, "all methods": {"on_each_member's_sign": {"agree": 5, "disagree": 0}, "on_each_pair's_order": {"agree": 6, "disagree": 0, "too_close_to_tell": 4}}, "rev-vdW-DF2 against r²SCAN+rVV10": {"on_each_member's_sign": {"agree": 5, "disagree": 0}, "on_each_pair's_order": {"agree": 7, "disagree": 0, "too_close_to_tell": 3}, "mean_difference": 0.098, "mean_absolute_difference_as_percent_of_the_mean_size": 16.2, "mean_absolute_difference_in_changes_between_members_as_percent_of_their_mean_size": 18.4}, "optB88-vdW against r²SCAN+rVV10": {"on_each_member's_sign": {"agree": 5, "disagree": 0}, "on_each_pair's_order": {"agree": 6, "disagree": 0, "too_close_to_tell": 4}, "mean_difference": -0.18, "mean_absolute_difference_as_percent_of_the_mean_size": 29.8, "mean_absolute_difference_in_changes_between_members_as_percent_of_their_mean_size": 42.9}, "HSE06-D3(BJ) against r²SCAN+rVV10": {"on_each_member's_sign": {"agree": 3, "disagree": 0}, "on_each_pair's_order": {"agree": 1, "disagree": 0, "too_close_to_tell": 2}, "mean_difference": -0.0767, "mean_absolute_difference_as_percent_of_the_mean_size": 13.1, "mean_absolute_difference_in_changes_between_members_as_percent_of_their_mean_size": null}, "ωB97M-V against r²SCAN+rVV10": {"on_each_member's_sign": {"agree": 3, "disagree": 0}, "on_each_pair's_order": {"agree": 1, "disagree": 0, "too_close_to_tell": 2}, "mean_difference": -0.06, "mean_absolute_difference_as_percent_of_the_mean_size": 10.2, "mean_absolute_difference_in_changes_between_members_as_percent_of_their_mean_size": null}}}, {"quantity": "the energy of the fastest reaction's top on the layer with one molecule missing, from the reactants, in eV", "methods_and_checks": ["Plane-wave PAW DFT on slabs in the DFT code. Learned potentials proposed the structures, r²SCAN+rVV10 converged them, and any other method is a single point on those. Energies have no zero-point terms. Each member has the fastest of its searched reactions, by transition-state theory at 250 °C and 10 Pa, so the sort can change along the series. A product can fall back until its by-product leaves, or until a further step uses it up, which is assumed to take a second. An H atom that splits off an arriving molecule on a metal is assumed not to return. The layer is one packing in a small periodic cell, on an ideal slab, and a missing molecule repeats in every cell. A real layer has a range of gaps, and boundaries and dirt, and can spread aside to make room. A co-reactant can also change it, as by hydrolysing a silane's remaining ligands. So these numbers don't say whether a real film grows. No barrier in a layer has been checked against a measurement. Forty cases on layers were searched again, from another seed and with twice the effort. In r²SCAN+rVV10, 76 bound states moved by 0.06 eV on average (5% of the binding), and three were lower by 0.2 to 0.9 eV. 126 reactions' tops moved by 0.15 eV (13% of their mean distance from the gas's level): 12 were lower by 0.2 to 1.3 eV, and 14 higher by 0.2 to 1.0. So the fastest rate at 250 °C moved over a hundredfold on 17 of 75 faces. Both searches share their potentials and their rules for sites, and can miss the same path. These are calculated steps on ideal slabs, and no forecast of whether or where a film grows, even where the methods agree. A rule that we built on such steps called 22 of 50 published cases of selective deposition rightly (44%), where always saying “no selectivity” gets 25."], "members": [{"member": "amorphous Al₂O₃ with 7.2 OH per nm²", "note": "[C₅H₉O₂]* + Mo(CO)₆ → [C₅H₉O₂]Mo(CO)₅* + CO, where the inhibitor's group is in square brackets.", "r²SCAN+rVV10": 1.1, "rev-vdW-DF2": 1.4, "optB88-vdW": 0.99, "HSE06-D3(BJ)": 1.16, "ωB97M-V": 0.92}, {"member": "amorphous SiO₂ with 4.1 OH per nm²", "note": "[C₅H₉O₂]* + Mo(CO)₆ → [C₅H₉O₂]Mo(CO)₅* + CO, where the inhibitor's group is in square brackets.", "r²SCAN+rVV10": 0.66, "rev-vdW-DF2": 0.77, "optB88-vdW": 0.43, "HSE06-D3(BJ)": 0.62, "ωB97M-V": 0.58}, {"member": "amorphous Si₃N₄ with 4.3 NH₂ and 4.3 NH per nm²", "note": "[C₅H₉O₂]* + Mo(CO)₆ → [C₅H₉O₂]Mo(CO)₅* + CO, where the inhibitor's group is in square brackets.", "r²SCAN+rVV10": 0.8, "rev-vdW-DF2": 0.96, "optB88-vdW": 0.59, "HSE06-D3(BJ)": 0.77, "ωB97M-V": 0.64}, {"member": "bare Mo(110)", "note": "Mo(CO)₆ → Mo(CO)₅* + CO*.", "r²SCAN+rVV10": -3.1, "rev-vdW-DF2": -2.53, "optB88-vdW": -2.43}, {"member": "bare TiN(100)", "note": "Mo(CO)₆ → Mo(CO)₅* + CO*.", "r²SCAN+rVV10": 2.2, "rev-vdW-DF2": 2.75, "optB88-vdW": 2.32}], "agreement": {"margin": 0.1, "all methods": {"on_each_member's_sign": {"agree": 5, "disagree": 0}, "on_each_pair's_order": {"agree": 9, "disagree": 0, "too_close_to_tell": 1}}, "rev-vdW-DF2 against r²SCAN+rVV10": {"on_each_member's_sign": {"agree": 5, "disagree": 0}, "on_each_pair's_order": {"agree": 10, "disagree": 0}, "mean_difference": 0.338, "mean_absolute_difference_as_percent_of_the_mean_size": 21.5, "mean_absolute_difference_in_changes_between_members_as_percent_of_their_mean_size": 11.9}, "optB88-vdW against r²SCAN+rVV10": {"on_each_member's_sign": {"agree": 5, "disagree": 0}, "on_each_pair's_order": {"agree": 10, "disagree": 0}, "mean_difference": 0.048, "mean_absolute_difference_as_percent_of_the_mean_size": 17.0, "mean_absolute_difference_in_changes_between_members_as_percent_of_their_mean_size": 19.3}, "HSE06-D3(BJ) against r²SCAN+rVV10": {"on_each_member's_sign": {"agree": 3, "disagree": 0}, "on_each_pair's_order": {"agree": 3, "disagree": 0}, "mean_difference": -0.00333, "mean_absolute_difference_as_percent_of_the_mean_size": 5.1, "mean_absolute_difference_in_changes_between_members_as_percent_of_their_mean_size": 22.7}, "ωB97M-V against r²SCAN+rVV10": {"on_each_member's_sign": {"agree": 3, "disagree": 0}, "on_each_pair's_order": {"agree": 2, "disagree": 0, "too_close_to_tell": 1}, "mean_difference": -0.14, "mean_absolute_difference_as_percent_of_the_mean_size": 16.4, "mean_absolute_difference_in_changes_between_members_as_percent_of_their_mean_size": 22.7}}}]}